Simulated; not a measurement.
{"subject": "Diffusion of N along the (10-12)[1-210] symmetric tilt boundary of Ru (hcp)", "series": ["Solutes and the host's own atoms diffusing along the (10-12)[1-210] symmetric tilt boundary of Ru (hcp), in which the moving element changes", "Diffusion of N along grain boundaries of Ru (hcp), in which the boundary changes", "Diffusion of N along the (10-12)[1-210] symmetric tilt boundary of metals, in which the host changes"], "method": "Plane-wave PAW r²SCAN, at a cutoff of 510 eV, with no spin–orbit coupling, zero-point energy, tunnelling or entropy. The periodic cell has 128 sites and one defect, 8.3 Å from its images. Its size is fixed, as are the atoms at its second boundary, 12.7 Å away. The perfect crystal's cell has 96 sites, and meshes that are about as dense. A learned potential proposed the defect's forms and the hops between them, some of several atoms at once, within about 4.5 Å of the boundary. An optimiser of ours then relaxed on r²SCAN's forces the forms that might be lowest, and the forms and saddles of the lowest routes, aiming at 0.03 eV/Å, on 6 k-points and with a Gaussian smearing of 0.25 eV. Those runs had no spin. For some lesser hop it found only a path that stays under the route's top, and no saddle. Hops in which atoms pass from site to site in a ring round the cell were left out. Each relaxed hop was traced from end to end, in steps that move no atom by more than about 1 Å, so a short one may have no points but its ends and its top. No frequencies were calculated. Each energy is a single point on 36 k-points, with a search for lower electronic states, extrapolated from a smearing of 0.15 eV. There the program solves a few k-points and interpolates to the rest, and the search's trials take a coarser mesh. The other methods are such single points on r²SCAN's deciding structures, on 36 k-points, scaled to their own volume of Ru: PBEsol (480 eV, lengths × 0.9954) and RPBE (480 eV, lengths × 1.0116). Lengths, charges and moments are r²SCAN's. A route is a chain of hops that carries N on without end, at least partly along the named direction, and its migration barrier is its highest point over that defect's lowest form. Each activation energy counts from the lowest state in its own cell, so where the boundary binds the mover it can have a higher one than the crystal and still carry more. An activation energy adds the cost of forming that defect from the lowest state of N in the same cell, with the host's atoms taken from or given to the perfect crystal. N was made to travel only as an interstitial.", "known_errors": "In random cases without a gap, a second search, twice as hard and on another potential, changed the easiest direction's value by 0.03 eV on average (2% of the mean value), and by over 0.1 eV in 4 of 32, and the other direction's by 0.02 eV on average (1% of the mean value), and by over 0.1 eV in 3 of 32. In tests, mostly of metals' grain boundaries, a new search in a cell of about twice the area changed the easiest direction's value by 0.15 eV on average (8% of the mean value), and by over 0.1 eV in 7 of 12, and the other direction's by 0.13 eV on average (6% of the mean value), and by over 0.1 eV in 3 of 11. One ordered boundary or interface at 0 K isn't a real one, which is more disordered and has many routes.", "lab_check": "This sort missed its lab check, of activation energies in metals. Differences between guests in one metal were off by 0.41 eV, or 148% of their measured size. Differences between metals' self-diffusion were off by 0.50 eV, or 54% of their measured size. Most guests' measurements are of the triple product, which includes segregation, and were compared with the route's top over the guest in the perfect crystal. The median of three of our higher-energy boundaries stood for a polycrystal. Each was taken in its easiest direction, though a real polycrystal needs the harder ones too.", "clean_boundary": {"method": "r²SCAN", "crystal": "hcp", "disorientation_deg": 84.59, "energy_J_m2": 0.97, "excess_volume_A": 0.09, "work_of_separation_J_m2": 5.69, "roomiest_hole_radius_A": 1.89, "roomiest_hole_radius_in_the_bulk_A": 1.89, "repeat_in_coincidence_cells": 1, "found_by": "A search of 2,447 trials on interatomic potentials, ranked by the learned PET-MAD, varied the grains' slide, the boundary's number of atoms and its repeat, at the crystal's composition. r²SCAN relaxed the lowest candidates, and this is the lowest of those that ended soundly, or the simplest that ties with it."}, "in_the_perfect_crystal": [{"defect": "N on a site", "searched": {"PET-MAD": {"starts": 7, "forms": 3}, "r²SCAN": {"forms": 1}}, "forms": [{"form": "A", "N": {"neighbours_A": {"Ru": [1.98, 1.98, 1.98, 1.98, 2.05]}, "next_atom_beyond_those_A": 3.24, "Voronoi_volume_A3": 11.2, "from_the_nearest_Ru_site_A": 1.76, "Bader_charge_e": -1.04}, "over_the_lowest_form_eV": {"r²SCAN": 0.0}}], "lowest_form_over_the_lowest_state_of_N_here_eV": {"r²SCAN": 1.59, "PBEsol": 1.79, "RPBE": 1.47}}, {"defect": "N as an interstitial", "searched": {"PET-MAD": {"starts": 23, "forms": 2, "paths": 15}, "r²SCAN": {"forms": 2, "paths": 2, "further_tops_looked_at": 1}}, "forms": [{"form": "A", "N": {"neighbours_A": {"Ru": [2.01, 2.01, 2.01, 2.01, 2.01, 2.01]}, "next_atom_beyond_those_A": 3.35, "Voronoi_volume_A3": 8.1, "Bader_charge_e": -1.13}, "over_the_lowest_form_eV": {"r²SCAN": 0.0}}], "lowest_form_over_the_lowest_state_of_N_here_eV": {"r²SCAN": 0.0, "PBEsol": 0.0, "RPBE": 0.0}, "main_hops": [{"hop": 1, "between_forms": ["A", "A"], "atoms_that_move_A": [["N", 2.13]], "N_at_the_top": {"neighbours_A": {"Ru": [1.81, 1.82, 1.82]}, "next_atom_beyond_those_A": 2.66, "Voronoi_volume_A3": 9.3, "Bader_charge_e": -0.94}, "top_over_its_two_ends_eV": {"r²SCAN": [1.01, 1.01]}, "top_over_the_lowest_form_eV": {"r²SCAN": 1.01}}], "lowest_route_in_any_direction": {"hops_in_a_repeat": 2, "repeat_A": 4.26, "highest_hop": 1, "migration_barrier_eV": {"r²SCAN": 1.01, "PBEsol": 1.06, "RPBE": 0.88}}}], "at_the_boundary": [{"defect": "N on a site", "searched": {"PET-MAD": {"starts": 22, "forms": 9}, "r²SCAN": {"forms": 1}}, "forms": [{"form": "A", "N": {"height_A": 0.0, "neighbours_A": {"Ru": [1.88, 2.2, 2.2, 2.21, 2.21]}, "next_atom_beyond_those_A": 2.92, "Voronoi_volume_A3": 11.5, "from_the_nearest_Ru_site_A": 0.82, "Bader_charge_e": -0.98}, "over_the_lowest_form_eV": {"r²SCAN": 0.0}}], "lowest_form_over_the_lowest_state_of_N_here_eV": {"r²SCAN": 1.27, "PBEsol": 1.35, "RPBE": 1.22}}, {"defect": "N as an interstitial", "searched": {"PET-MAD": {"starts": 70, "forms": 30, "paths": 444}, "r²SCAN": {"forms": 14, "paths": 9, "further_tops_looked_at": 12}}, "forms": [{"form": "A", "N": {"height_A": 1.03, "neighbours_A": {"Ru": [1.95, 1.95, 1.98, 1.99, 2.43, 2.44]}, "next_atom_beyond_those_A": 3.06, "Voronoi_volume_A3": 9.5, "Bader_charge_e": -1.04}, "over_the_lowest_form_eV": {"r²SCAN": 0.0}}, {"form": "B", "N": {"height_A": 1.21, "neighbours_A": {"Ru": [1.88, 1.91, 1.92, 1.92]}, "next_atom_beyond_those_A": 2.96, "Voronoi_volume_A3": 10.1, "Bader_charge_e": -0.99}, "over_the_lowest_form_eV": {"r²SCAN": 0.17}}, {"form": "C", "N": {"height_A": 4.37, "neighbours_A": {"Ru": [1.9, 1.96, 1.96, 1.98, 2.15]}, "next_atom_beyond_those_A": 3.0, "Voronoi_volume_A3": 9.8, "Bader_charge_e": -1.03}, "host_atoms_well_off_their_sites": 1, "over_the_lowest_form_eV": {"r²SCAN": 0.84}}, {"form": "D", "N": {"height_A": 3.98, "neighbours_A": {"Ru": [1.85, 1.88, 1.88, 1.89]}, "next_atom_beyond_those_A": 2.89, "Voronoi_volume_A3": 9.6, "Bader_charge_e": -0.99}, "over_the_lowest_form_eV": {"r²SCAN": 1.01}}, {"form": "E", "N": {"height_A": 4.69, "neighbours_A": {"Ru": [1.99, 1.99, 1.99, 2.01, 2.01, 2.06]}, "next_atom_beyond_those_A": 3.33, "Voronoi_volume_A3": 8.2, "Bader_charge_e": -1.13}, "over_the_lowest_form_eV": {"r²SCAN": 1.12}}, {"form": "F", "N": {"height_A": 3.16, "neighbours_A": {"Ru": [1.97, 1.97, 1.98, 2.03, 2.03, 2.04]}, "next_atom_beyond_those_A": 3.31, "Voronoi_volume_A3": 8.1, "Bader_charge_e": -1.13}, "over_the_lowest_form_eV": {"r²SCAN": 1.12}}, {"form": "G", "N": {"height_A": 4.91, "neighbours_A": {"Ru": [1.84, 1.88, 1.88, 1.88]}, "next_atom_beyond_those_A": 2.82, "Voronoi_volume_A3": 9.6, "Bader_charge_e": -0.99}, "over_the_lowest_form_eV": {"r²SCAN": 1.17}}], "lowest_form_over_the_lowest_state_of_N_here_eV": {"r²SCAN": 0.0, "PBEsol": 0.0, "RPBE": 0.0}, "main_hops": [{"hop": 1, "between_forms": ["A", "B"], "atoms_that_move_A": [["N", 1.59]], "N_at_the_top": {"height_A": 1.27, "neighbours_A": {"Ru": [1.86, 1.9, 1.92]}, "next_atom_beyond_those_A": 2.33, "Voronoi_volume_A3": 9.7, "Bader_charge_e": -1.01}, "top_over_its_two_ends_eV": {"r²SCAN": [0.76, 0.6]}, "top_over_the_lowest_form_eV": {"r²SCAN": 0.76}}, {"hop": 2, "between_forms": ["G", "C"], "atoms_that_move_A": [["Ru", 0.62]], "Ru_at_the_top": {"height_A": 2.97, "neighbours_A": {"N": [1.88]}, "next_atom_beyond_those_A": 2.53, "Voronoi_volume_A3": 12.4, "Bader_charge_e": 0.26}, "top_over_its_two_ends_eV": {"r²SCAN": [0.18, 0.51]}, "top_over_the_lowest_form_eV": {"r²SCAN": 1.34}}, {"hop": 3, "between_forms": ["D", "G"], "atoms_that_move_A": [["N", 1.29]], "N_at_the_top": {"height_A": 4.41, "neighbours_A": {"Ru": [1.85, 1.85, 1.85, 2.14, 2.17]}, "next_atom_beyond_those_A": 3.11, "Voronoi_volume_A3": 9.3, "Bader_charge_e": -1.04}, "top_over_its_two_ends_eV": {"r²SCAN": [0.83, 0.67]}, "top_over_the_lowest_form_eV": {"r²SCAN": 1.84}}, {"hop": 4, "between_forms": ["D", "E"], "atoms_that_move_A": [["N", 1.58]], "N_at_the_top": {"height_A": 4.32, "neighbours_A": {"Ru": [1.82, 1.86, 1.86]}, "next_atom_beyond_those_A": 2.42, "Voronoi_volume_A3": 9.2, "Bader_charge_e": -1.0}, "top_over_its_two_ends_eV": {"r²SCAN": [0.93, 0.82]}, "top_over_the_lowest_form_eV": {"r²SCAN": 1.94}}, {"hop": 5, "between_forms": ["F", "E"], "atoms_that_move_A": [["N", 2.11]], "N_at_the_top": {"height_A": 3.92, "neighbours_A": {"Ru": [1.82, 1.84, 1.84]}, "next_atom_beyond_those_A": 2.56, "Voronoi_volume_A3": 9.2, "Bader_charge_e": -0.95}, "top_over_its_two_ends_eV": {"r²SCAN": [0.83, 0.84]}, "top_over_the_lowest_form_eV": {"r²SCAN": 1.96}}], "lowest_route_along_[1-210]": {"hops_in_a_repeat": 2, "repeat_A": {"[1-210]": 2.7, "[10-1-1]": 0.0}, "highest_hop": 1, "migration_barrier_eV": {"r²SCAN": 0.76, "PBEsol": 0.78, "RPBE": 0.68}}, "lowest_route_along_[10-1-1]": {"hops_in_a_repeat": 9, "repeat_A": {"[1-210]": 2.7, "[10-1-1]": 6.33}, "highest_hop": 5, "migration_barrier_eV": {"r²SCAN": 1.96, "PBEsol": 2.01, "RPBE": 1.76}}}], "result": {"in the perfect crystal": {"carried_in_r²SCAN_by": "N as an interstitial", "activation_energy_eV": {"r²SCAN": 1.01, "PBEsol": 1.06, "RPBE": 0.88}}, "along [1-210]": {"carried_in_r²SCAN_by": "N as an interstitial", "activation_energy_eV": {"r²SCAN": 0.76, "PBEsol": 0.78, "RPBE": 0.68}}, "along [10-1-1]": {"carried_in_r²SCAN_by": "N as an interstitial", "activation_energy_eV": {"r²SCAN": 1.96, "PBEsol": 2.01, "RPBE": 1.76}}, "segregation_energy_eV_negative_if_bound": {"r²SCAN": -1.07, "PBEsol": -1.06, "RPBE": -0.97}, "easiest_top_over_the_lowest_state_in_the_perfect_crystal_eV": {"r²SCAN": -0.31, "PBEsol": -0.28, "RPBE": -0.3}, "easiest_direction_less_the_perfect_crystal_eV": {"r²SCAN": -0.24, "PBEsol": -0.29, "RPBE": -0.2}, "agreement": "The methods agree on the sign. In r²SCAN, PBEsol and RPBE the activation energy is lower along the boundary. They span 0.09 eV, or 31% of the largest.", "with_the_segregation_energy_counted": {"about": "That difference plus the segregation energy is the change in the activation energy of the flux of N, while it's dilute and in equilibrium with the perfect crystal. A strongly bound one soon fills its sites, and then gains less.", "easiest_direction_less_the_perfect_crystal_eV": {"r²SCAN": -1.32, "PBEsol": -1.35, "RPBE": -1.17}, "agreement": "The methods agree on the sign. In r²SCAN, PBEsol and RPBE that flux has a lower activation energy along the boundary. They span 0.18 eV, or 13% of the largest."}, "log10_rates": {"about": "The common logarithm of (kT/h) exp(−E/kT), per second, with that activation energy as E. The prefactor is assumed, and entropies and correlation are left out, so it may be off by a few powers of ten.", "at_100_C": {"easiest direction": {"r²SCAN": 2.6, "PBEsol": 2.4, "RPBE": 3.7, "spread": 1.3}, "perfect crystal": {"r²SCAN": -0.8, "PBEsol": -1.4, "RPBE": 1.0, "spread": 2.4}}, "at_400_C": {"easiest direction": {"r²SCAN": 7.5, "PBEsol": 7.3, "RPBE": 8.1, "spread": 0.8}, "perfect crystal": {"r²SCAN": 5.6, "PBEsol": 5.2, "RPBE": 6.6, "spread": 1.4}}}}, "structures": {"of": "N as an interstitial, at the boundary, relaxed in r²SCAN", "cell_A": [[5.4082, 6.3328, 0.0], [-5.4082, 6.3328, 0.0], [0.0, 0.0, 25.3881]], "boundary_at_z_A": 12.69, "symbols": "Ru Ru Ru Ru Ru Ru Ru Ru Ru Ru Ru Ru Ru Ru Ru Ru Ru Ru Ru Ru Ru Ru Ru Ru Ru Ru Ru Ru Ru Ru Ru Ru Ru Ru Ru Ru Ru Ru Ru Ru Ru Ru Ru Ru Ru Ru Ru Ru Ru Ru Ru Ru Ru Ru Ru Ru Ru Ru Ru Ru Ru Ru Ru Ru Ru Ru Ru Ru Ru Ru Ru Ru Ru Ru Ru Ru Ru Ru Ru Ru Ru Ru Ru Ru Ru Ru Ru Ru Ru Ru Ru Ru Ru Ru Ru Ru Ru Ru Ru Ru Ru Ru Ru Ru Ru Ru Ru Ru Ru Ru Ru Ru Ru Ru Ru Ru Ru Ru Ru Ru Ru Ru Ru Ru Ru Ru Ru Ru N", "lowest_form_A": [[-2.7, 10.18, 0.0], [-2.7, 7.59, 0.0], [-1.35, 12.03, 1.31], [-1.35, 9.3, 1.95], [-1.35, 9.3, 23.44], [-1.35, 12.03, 24.08], [0.0, 3.85, 0.0], [0.0, 1.26, 0.0], [1.35, 5.7, 1.31], [1.35, 2.97, 1.95], [1.35, 2.97, 23.44], [1.35, 5.7, 24.08], [0.0, 10.18, 0.0], [0.0, 7.59, 0.0], [1.35, 12.03, 1.31], [1.35, 9.3, 1.95], [1.35, 9.3, 23.44], [1.35, 12.03, 24.08], [2.7, 10.18, 0.0], [2.7, 7.59, 0.0], [4.06, 12.03, 1.31], [4.06, 9.3, 1.95], [4.06, 9.3, 23.44], [4.06, 12.03, 24.08], [-2.7, 7.3, 2.91], [-2.7, 11.06, 3.44], [-1.35, 9.07, 4.52], [-1.35, 6.48, 5.01], [-2.7, 10.79, 6.06], [-2.71, 8.2, 6.6], [-1.35, 12.52, 7.66], [-1.35, 9.94, 8.14], [-2.7, 7.93, 9.2], [-2.7, 11.69, 9.76], [-1.35, 9.69, 10.73], [-1.35, 7.06, 11.29], [-2.69, 8.8, 12.7], [-2.71, 11.4, 12.69], [-1.35, 6.97, 14.05], [-1.35, 9.73, 14.65], [-2.71, 11.69, 15.63], [-2.71, 7.94, 16.14], [-1.35, 9.93, 17.23], [-1.35, 12.51, 17.73], [-2.7, 8.19, 18.78], [-2.7, 10.79, 19.32], [-1.35, 6.48, 20.38], [-1.35, 9.07, 20.87], [-2.7, 11.06, 21.95], [-2.7, 7.3, 22.48], [0.0, 0.97, 2.91], [0.0, 4.73, 3.44], [1.35, 2.74, 4.52], [1.35, 0.14, 5.01], [0.0, 4.46, 6.06], [0.0, 1.87, 6.6], [1.36, 6.19, 7.65], [1.35, 3.6, 8.15], [0.0, 1.6, 9.23], [0.0, 5.34, 9.75], [1.35, 3.36, 10.72], [1.33, 0.68, 11.34], [0.0, 2.46, 12.7], [0.09, 5.05, 12.41], [1.34, 0.62, 14.01], [1.37, 3.35, 14.65], [0.02, 5.36, 15.7], [0.0, 1.59, 16.15], [1.35, 3.59, 17.24], [1.35, 6.18, 17.74], [0.0, 1.86, 18.79], [0.0, 4.46, 19.33], [1.35, 0.14, 20.38], [1.36, 2.73, 20.86], [0.0, 4.72, 21.95], [0.0, 0.97, 22.47], [0.0, 7.3, 2.91], [0.0, 11.06, 3.44], [1.35, 9.07, 4.52], [1.35, 6.48, 5.01], [0.0, 10.79, 6.06], [0.0, 8.2, 6.6], [1.35, 12.52, 7.65], [1.36, 9.93, 8.15], [0.0, 7.93, 9.21], [0.0, 11.69, 9.76], [1.36, 9.69, 10.72], [1.38, 7.02, 11.34], [-0.01, 8.8, 12.7], [0.01, 11.4, 12.69], [1.36, 6.96, 14.01], [1.34, 9.68, 14.65], [0.01, 11.69, 15.63], [0.01, 7.94, 16.14], [1.35, 9.92, 17.24], [1.35, 12.51, 17.74], [0.0, 8.19, 18.78], [-0.0, 10.79, 19.32], [1.35, 6.47, 20.38], [1.35, 9.06, 20.86], [0.0, 11.06, 21.95], [0.0, 7.3, 22.48], [2.7, 7.31, 2.91], [2.7, 11.06, 3.44], [4.06, 9.07, 4.52], [4.06, 6.48, 5.01], [2.71, 10.8, 6.06], [2.71, 8.2, 6.6], [4.06, 12.53, 7.63], [4.06, 9.93, 8.14], [2.7, 7.93, 9.23], [2.7, 11.68, 9.75], [4.06, 9.66, 10.72], [4.06, 6.96, 11.37], [2.71, 8.8, 12.7], [2.63, 11.39, 12.41], [4.06, 6.95, 14.01], [4.06, 9.63, 14.74], [2.68, 11.7, 15.7], [2.7, 7.92, 16.15], [4.06, 9.92, 17.28], [4.06, 12.52, 17.76], [2.7, 8.19, 18.78], [2.7, 10.79, 19.33], [4.06, 6.47, 20.38], [4.06, 9.06, 20.87], [2.71, 11.06, 21.95], [2.7, 7.3, 22.47], [-1.35, 5.01, 13.73]], "top_of_the_easiest_route_A": [[-2.7, 10.18, 0.0], [-2.7, 7.59, 0.0], [-1.35, 12.03, 1.31], [-1.35, 9.3, 1.95], [-1.35, 9.3, 23.44], [-1.35, 12.03, 24.08], [0.0, 3.85, 0.0], [0.0, 1.26, 0.0], [1.35, 5.7, 1.31], [1.35, 2.97, 1.95], [1.35, 2.97, 23.44], [1.35, 5.7, 24.08], [0.0, 10.18, 0.0], [0.0, 7.59, 0.0], [1.35, 12.03, 1.31], [1.35, 9.3, 1.95], [1.35, 9.3, 23.44], [1.35, 12.03, 24.08], [2.7, 10.18, 0.0], [2.7, 7.59, 0.0], [4.06, 12.03, 1.31], [4.06, 9.3, 1.95], [4.06, 9.3, 23.44], [4.06, 12.03, 24.08], [-2.7, 7.3, 2.91], [-2.7, 11.05, 3.44], [-1.35, 9.06, 4.52], [-1.35, 6.47, 5.0], [-2.7, 10.78, 6.06], [-2.7, 8.19, 6.59], [-1.34, 12.5, 7.65], [-1.34, 9.92, 8.14], [-2.68, 7.9, 9.21], [-2.69, 11.67, 9.74], [-1.34, 9.67, 10.72], [-1.35, 7.01, 11.31], [-2.7, 8.81, 12.68], [-2.67, 11.38, 12.66], [-1.45, 7.07, 14.09], [-1.36, 9.73, 14.64], [-2.71, 11.69, 15.64], [-2.73, 7.96, 16.16], [-1.36, 9.94, 17.24], [-1.36, 12.53, 17.73], [-2.71, 8.21, 18.8], [-2.71, 10.8, 19.33], [-1.36, 6.48, 20.39], [-1.35, 9.07, 20.87], [-2.7, 11.06, 21.96], [-2.71, 7.31, 22.48], [0.0, 0.97, 2.91], [0.0, 4.72, 3.43], [1.36, 2.73, 4.52], [1.36, 0.14, 5.01], [0.01, 4.46, 6.05], [0.01, 1.86, 6.6], [1.37, 6.17, 7.63], [1.36, 3.58, 8.13], [0.02, 1.58, 9.22], [0.01, 5.34, 9.67], [1.36, 3.32, 10.69], [1.37, 0.62, 11.36], [0.01, 2.44, 12.7], [0.1, 4.98, 12.26], [1.35, 0.6, 14.0], [1.37, 3.34, 14.67], [-0.01, 5.32, 15.79], [-0.01, 1.61, 16.14], [1.34, 3.6, 17.25], [1.37, 6.21, 17.77], [-0.0, 1.87, 18.79], [-0.01, 4.47, 19.34], [1.35, 0.15, 20.38], [1.35, 2.74, 20.87], [-0.0, 4.73, 21.96], [-0.0, 0.98, 22.48], [0.0, 7.3, 2.91], [0.0, 11.05, 3.44], [1.36, 9.06, 4.52], [1.36, 6.47, 5.0], [0.01, 10.79, 6.06], [0.01, 8.18, 6.59], [1.36, 12.5, 7.65], [1.36, 9.92, 8.14], [0.01, 7.92, 9.21], [0.01, 11.67, 9.76], [1.37, 9.68, 10.73], [1.38, 7.01, 11.3], [0.0, 8.81, 12.69], [0.02, 11.4, 12.67], [1.34, 6.95, 13.99], [1.34, 9.69, 14.65], [-0.0, 11.7, 15.64], [-0.0, 7.96, 16.18], [1.35, 9.94, 17.24], [1.34, 12.53, 17.74], [-0.0, 8.2, 18.79], [-0.01, 10.8, 19.33], [1.35, 6.48, 20.39], [1.35, 9.07, 20.87], [-0.0, 11.06, 21.95], [-0.0, 7.31, 22.48], [2.71, 7.3, 2.91], [2.71, 11.05, 3.44], [4.06, 9.06, 4.52], [4.06, 6.47, 5.01], [2.71, 10.79, 6.06], [2.71, 8.19, 6.59], [4.05, 12.52, 7.62], [4.07, 9.92, 8.14], [2.72, 7.91, 9.22], [2.72, 11.66, 9.76], [4.08, 9.66, 10.72], [4.07, 6.95, 11.36], [2.7, 8.79, 12.7], [2.7, 11.38, 12.62], [4.03, 6.94, 13.99], [4.04, 9.69, 14.67], [2.67, 11.7, 15.68], [2.7, 7.94, 16.13], [4.04, 9.92, 17.26], [4.04, 12.53, 17.78], [2.7, 8.21, 18.79], [2.7, 10.8, 19.33], [4.05, 6.48, 20.38], [4.06, 9.07, 20.87], [2.7, 11.06, 21.96], [2.7, 7.31, 22.48], [-0.5, 5.41, 13.96]]}, "run_times": ["search for forms and paths on the learned potential PET-MAD, 19 runs (96 to 129 atoms): 2 to 2,119 s each on 8 vCPUs (AMD EPYC, Intel Xeon).", "search for forms and paths on the learned potential PET-MAD, 2 runs (129 atoms): 59 to 2,191 s each on 16 vCPUs (AMD EPYC).", "r²SCAN relaxations of forms, paths and saddles in the DFT code, 35 runs (96 to 129 atoms): 153 to 1,958 s each on 8 vCPUs (AMD EPYC, Intel Xeon).", "r²SCAN single point, with a search for lower electronic states, in the DFT code, 14 runs (128 to 129 atoms): 45 to 59 s each on one H100.", "PBEsol stresses of the perfect crystal, for its lattice, in the DFT code (2 atoms): 13 s on 16 vCPUs (AMD EPYC).", "PBEsol single point, with a search for lower electronic states, in the DFT code, 6 runs (128 to 129 atoms): 23 to 32 s each on one H100.", "RPBE stresses of the perfect crystal, for its lattice, in the DFT code (2 atoms): 13 s on 16 vCPUs (AMD EPYC).", "RPBE single point, with a search for lower electronic states, in the DFT code, 6 runs (128 to 129 atoms): 24 to 37 s each on one H100.", "r²SCAN relaxations of forms, paths and saddles in the DFT code, in which at least one calculation stopped for want of memory, 13 runs: 669 to 8,433 s each on 8 vCPUs (AMD EPYC, AMD EPYC 9755, Intel Xeon).", "r²SCAN relaxations of forms, paths and saddles in the DFT code, 13 runs (129 atoms): 363 to 8,495 s each on 16 vCPUs (AMD EPYC, AMD EPYC 9755, Intel Xeon).", "r²SCAN relaxations of forms, paths and saddles in the DFT code (129 atoms): 2,971 s on 32 vCPUs (AMD EPYC).", "r²SCAN single point, with a search for lower electronic states, in the DFT code, 4 runs (96 to 97 atoms): 584 to 807 s each on 8 vCPUs (AMD EPYC).", "PBEsol single point, with a search for lower electronic states, in the DFT code, 4 runs (96 to 97 atoms): 351 to 420 s each on 8 vCPUs (AMD EPYC).", "RPBE single point, with a search for lower electronic states, in the DFT code, 4 runs (96 to 97 atoms): 338 to 365 s each on 8 vCPUs (AMD EPYC)."]}